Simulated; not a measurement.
{"series": "On CoCl₂(10-14), one Co atom takes one CH₃CN after another", "what_changes": "their number", "about": "These values are gathered from the members' own records, and the series may have further members that aren't given here. A pair of members is compared in the methods that have both. The methods disagree on it if two put it in opposite orders, each by more than any stated margin, and it's otherwise too close to tell if one is within that margin. Signs are counted likewise. A percentage is null where the mean size is within the margin. Agreement between methods doesn't show that they're right.", "quantities": [{"quantity": "the energy to take up the last ligand, in eV", "methods_and_checks": ["A model of a step in thermal atomic layer etching. Materials and reagents are varied systematically, so this pair needn't be a known or workable etch. Each value is the energy of its equation's right side less the left, so a large positive one is a very unfavourable step. What isn't in square brackets is a gas. Each gas is the one written molecule, though some would condense or form dimers, as those of Al and Ga do strongly. Plane-wave PAW DFT, with no zero-point terms. Learned potentials proposed the structures, r²SCAN+rVV10 converged them, and any other method is a single point on those. RPBE has no dispersion term, so can put a state that dispersion binds, as it does a large adsorbed molecule, far too high. This sort of step hasn't been checked against measurements on surfaces. With two or more ligands on the atom, one search alone can miss a far lower form. "], "members": [{"member": "1", "note": "[surface] + CH₃CN → [Co with 1 CH₃CN]. HSE06-D3(BJ) is less sure here.", "r²SCAN+rVV10": -0.83, "HSE06-D3(BJ)": -0.77, "rev-vdW-DF2": -0.72, "RPBE": -0.27, "ωB97M-V": -0.79}, {"member": "2", "note": "[Co with 1 CH₃CN] + CH₃CN → [Co with 2 CH₃CN]. With 2 CH₃CN, a form with a ligand on a neighbouring atom may lie lower. With 2 CH₃CN, 1 of the surface's own Cl has gone to a new site, and that state's energy includes this, on which the methods can differ much. HSE06-D3(BJ) is less sure here.", "r²SCAN+rVV10": -0.66, "HSE06-D3(BJ)": -0.54, "rev-vdW-DF2": -0.6, "RPBE": 0.08, "ωB97M-V": -0.59}], "agreement": {"margin": 0.03, "all methods but RPBE": {"on_each_member's_sign": {"agree": 2, "disagree": 0}, "on_each_pair's_order": {"agree": 1, "disagree": 0}}, "all methods": {"on_each_member's_sign": {"agree": 1, "disagree": 1}, "on_each_pair's_order": {"agree": 1, "disagree": 0}}, "HSE06-D3(BJ) against r²SCAN+rVV10": {"on_each_member's_sign": {"agree": 2, "disagree": 0}, "on_each_pair's_order": {"agree": 1, "disagree": 0}, "mean_difference": 0.09, "mean_absolute_difference_as_percent_of_the_mean_size": 12.1, "mean_absolute_difference_in_changes_between_members_as_percent_of_their_mean_size": 35.3}, "rev-vdW-DF2 against r²SCAN+rVV10": {"on_each_member's_sign": {"agree": 2, "disagree": 0}, "on_each_pair's_order": {"agree": 1, "disagree": 0}, "mean_difference": 0.085, "mean_absolute_difference_as_percent_of_the_mean_size": 11.4, "mean_absolute_difference_in_changes_between_members_as_percent_of_their_mean_size": 29.4}, "ωB97M-V against r²SCAN+rVV10": {"on_each_member's_sign": {"agree": 2, "disagree": 0}, "on_each_pair's_order": {"agree": 1, "disagree": 0}, "mean_difference": 0.055, "mean_absolute_difference_as_percent_of_the_mean_size": 7.4, "mean_absolute_difference_in_changes_between_members_as_percent_of_their_mean_size": 17.6}, "RPBE against r²SCAN+rVV10": {"on_each_member's_sign": {"agree": 1, "disagree": 1}, "on_each_pair's_order": {"agree": 1, "disagree": 0}, "mean_difference": 0.65, "mean_absolute_difference_as_percent_of_the_mean_size": 87.2, "mean_absolute_difference_in_changes_between_members_as_percent_of_their_mean_size": 105.9}}}, {"quantity": "the energy for the atom to leave with its ligands, in eV", "methods_and_checks": ["A model of a step in thermal atomic layer etching. Materials and reagents are varied systematically, so this pair needn't be a known or workable etch. Each value is the energy of its equation's right side less the left, so a large positive one is a very unfavourable step. What isn't in square brackets is a gas. Each gas is the one written molecule, though some would condense or form dimers, as those of Al and Ga do strongly. Plane-wave PAW DFT, with no zero-point terms. Learned potentials proposed the structures, r²SCAN+rVV10 converged them, and any other method is a single point on those. RPBE has no dispersion term, so can put a state that dispersion binds, as it does a large adsorbed molecule, far too high. This sort of step hasn't been checked against measurements on surfaces. With two or more ligands on the atom, one search alone can miss a far lower form. "], "members": [{"member": "1", "note": "[Co with 1 CH₃CN] → [vacancy] + CoCl₂(CH₃CN). HSE06-D3(BJ) is less sure here.", "r²SCAN+rVV10": 2.66, "HSE06-D3(BJ)": 2.86, "rev-vdW-DF2": 1.87, "RPBE": 0.43, "ωB97M-V": 3.06}, {"member": "2", "note": "[Co with 2 CH₃CN] → [vacancy] + CoCl₂(CH₃CN)₂. With 2 CH₃CN, a form with a ligand on a neighbouring atom may lie lower. With 2 CH₃CN, 1 of the surface's own Cl has gone to a new site, and that state's energy includes this, on which the methods can differ much. HSE06-D3(BJ) is less sure here.", "r²SCAN+rVV10": 2.37, "HSE06-D3(BJ)": 2.58, "rev-vdW-DF2": 1.66, "RPBE": -0.22, "ωB97M-V": 2.89}], "agreement": {"margin": 0.03, "all methods but RPBE": {"on_each_member's_sign": {"agree": 2, "disagree": 0}, "on_each_pair's_order": {"agree": 1, "disagree": 0}}, "all methods": {"on_each_member's_sign": {"agree": 1, "disagree": 1}, "on_each_pair's_order": {"agree": 1, "disagree": 0}}, "HSE06-D3(BJ) against r²SCAN+rVV10": {"on_each_member's_sign": {"agree": 2, "disagree": 0}, "on_each_pair's_order": {"agree": 1, "disagree": 0}, "mean_difference": 0.205, "mean_absolute_difference_as_percent_of_the_mean_size": 8.2, "mean_absolute_difference_in_changes_between_members_as_percent_of_their_mean_size": 3.4}, "rev-vdW-DF2 against r²SCAN+rVV10": {"on_each_member's_sign": {"agree": 2, "disagree": 0}, "on_each_pair's_order": {"agree": 1, "disagree": 0}, "mean_difference": -0.75, "mean_absolute_difference_as_percent_of_the_mean_size": 29.8, "mean_absolute_difference_in_changes_between_members_as_percent_of_their_mean_size": 27.6}, "ωB97M-V against r²SCAN+rVV10": {"on_each_member's_sign": {"agree": 2, "disagree": 0}, "on_each_pair's_order": {"agree": 1, "disagree": 0}, "mean_difference": 0.46, "mean_absolute_difference_as_percent_of_the_mean_size": 18.3, "mean_absolute_difference_in_changes_between_members_as_percent_of_their_mean_size": 41.4}, "RPBE against r²SCAN+rVV10": {"on_each_member's_sign": {"agree": 1, "disagree": 1}, "on_each_pair's_order": {"agree": 1, "disagree": 0}, "mean_difference": -2.41, "mean_absolute_difference_as_percent_of_the_mean_size": 95.8, "mean_absolute_difference_in_changes_between_members_as_percent_of_their_mean_size": 124.1}}}, {"quantity": "the energy of the whole removal from this site, in eV", "methods_and_checks": ["A model of a step in thermal atomic layer etching. Materials and reagents are varied systematically, so this pair needn't be a known or workable etch. Each value is the energy of its equation's right side less the left, so a large positive one is a very unfavourable step. What isn't in square brackets is a gas. Each gas is the one written molecule, though some would condense or form dimers, as those of Al and Ga do strongly. Plane-wave PAW DFT, with no zero-point terms. Learned potentials proposed the structures, r²SCAN+rVV10 converged them, and any other method is a single point on those. RPBE has no dispersion term, so can put a state that dispersion binds, as it does a large adsorbed molecule, far too high. This sort of step hasn't been checked against measurements on surfaces. With two or more ligands on the atom, one search alone can miss a far lower form. "], "members": [{"member": "1", "note": "[surface] + CH₃CN → [vacancy] + CoCl₂(CH₃CN). HSE06-D3(BJ) is less sure here.", "r²SCAN+rVV10": 1.83, "HSE06-D3(BJ)": 2.1, "rev-vdW-DF2": 1.15, "RPBE": 0.16, "ωB97M-V": 2.27}, {"member": "2", "note": "[surface] + 2 CH₃CN → [vacancy] + CoCl₂(CH₃CN)₂. HSE06-D3(BJ) is less sure here.", "r²SCAN+rVV10": 0.88, "HSE06-D3(BJ)": 1.27, "rev-vdW-DF2": 0.34, "RPBE": -0.42, "ωB97M-V": 1.51}], "agreement": {"margin": 0.03, "all methods but RPBE": {"on_each_member's_sign": {"agree": 2, "disagree": 0}, "on_each_pair's_order": {"agree": 1, "disagree": 0}}, "all methods": {"on_each_member's_sign": {"agree": 1, "disagree": 1}, "on_each_pair's_order": {"agree": 1, "disagree": 0}}, "HSE06-D3(BJ) against r²SCAN+rVV10": {"on_each_member's_sign": {"agree": 2, "disagree": 0}, "on_each_pair's_order": {"agree": 1, "disagree": 0}, "mean_difference": 0.33, "mean_absolute_difference_as_percent_of_the_mean_size": 24.4, "mean_absolute_difference_in_changes_between_members_as_percent_of_their_mean_size": 12.6}, "rev-vdW-DF2 against r²SCAN+rVV10": {"on_each_member's_sign": {"agree": 2, "disagree": 0}, "on_each_pair's_order": {"agree": 1, "disagree": 0}, "mean_difference": -0.61, "mean_absolute_difference_as_percent_of_the_mean_size": 45.0, "mean_absolute_difference_in_changes_between_members_as_percent_of_their_mean_size": 14.7}, "ωB97M-V against r²SCAN+rVV10": {"on_each_member's_sign": {"agree": 2, "disagree": 0}, "on_each_pair's_order": {"agree": 1, "disagree": 0}, "mean_difference": 0.535, "mean_absolute_difference_as_percent_of_the_mean_size": 39.5, "mean_absolute_difference_in_changes_between_members_as_percent_of_their_mean_size": 20.0}, "RPBE against r²SCAN+rVV10": {"on_each_member's_sign": {"agree": 1, "disagree": 1}, "on_each_pair's_order": {"agree": 1, "disagree": 0}, "mean_difference": -1.49, "mean_absolute_difference_as_percent_of_the_mean_size": 109.6, "mean_absolute_difference_in_changes_between_members_as_percent_of_their_mean_size": 38.9}}}, {"quantity": "the energy of the whole removal from the bulk crystal, in eV", "methods_and_checks": ["A model of a step in thermal atomic layer etching. Materials and reagents are varied systematically, so this pair needn't be a known or workable etch. Each value is the energy of its equation's right side less the left, so a large positive one is a very unfavourable step. What isn't in square brackets is a gas. Each gas is the one written molecule, though some would condense or form dimers, as those of Al and Ga do strongly. Plane-wave PAW DFT, with no zero-point terms. Learned potentials proposed the structures, r²SCAN+rVV10 converged them, and any other method is a single point on those. RPBE has no dispersion term, so can put a state that dispersion binds, as it does a large adsorbed molecule, far too high. This sort of step hasn't been checked against measurements on surfaces. With two or more ligands on the atom, one search alone can miss a far lower form. "], "members": [{"member": "1", "note": "[Co's share of the crystal] + CH₃CN → CoCl₂(CH₃CN).", "r²SCAN+rVV10": 1.29, "HSE06-D3(BJ)": 1.42, "rev-vdW-DF2": 0.91, "RPBE": 0.05, "ωB97M-V": 1.54}, {"member": "2", "note": "[Co's share of the crystal] + 2 CH₃CN → CoCl₂(CH₃CN)₂.", "r²SCAN+rVV10": 0.33, "HSE06-D3(BJ)": 0.6, "rev-vdW-DF2": 0.11, "RPBE": -0.52, "ωB97M-V": 0.78}], "agreement": {"margin": 0.03, "all methods but RPBE": {"on_each_member's_sign": {"agree": 2, "disagree": 0}, "on_each_pair's_order": {"agree": 1, "disagree": 0}}, "all methods": {"on_each_member's_sign": {"agree": 1, "disagree": 1}, "on_each_pair's_order": {"agree": 1, "disagree": 0}}, "HSE06-D3(BJ) against r²SCAN+rVV10": {"on_each_member's_sign": {"agree": 2, "disagree": 0}, "on_each_pair's_order": {"agree": 1, "disagree": 0}, "mean_difference": 0.2, "mean_absolute_difference_as_percent_of_the_mean_size": 24.7, "mean_absolute_difference_in_changes_between_members_as_percent_of_their_mean_size": 14.6}, "rev-vdW-DF2 against r²SCAN+rVV10": {"on_each_member's_sign": {"agree": 2, "disagree": 0}, "on_each_pair's_order": {"agree": 1, "disagree": 0}, "mean_difference": -0.3, "mean_absolute_difference_as_percent_of_the_mean_size": 37.0, "mean_absolute_difference_in_changes_between_members_as_percent_of_their_mean_size": 16.7}, "ωB97M-V against r²SCAN+rVV10": {"on_each_member's_sign": {"agree": 2, "disagree": 0}, "on_each_pair's_order": {"agree": 1, "disagree": 0}, "mean_difference": 0.35, "mean_absolute_difference_as_percent_of_the_mean_size": 43.2, "mean_absolute_difference_in_changes_between_members_as_percent_of_their_mean_size": 20.8}, "RPBE against r²SCAN+rVV10": {"on_each_member's_sign": {"agree": 1, "disagree": 1}, "on_each_pair's_order": {"agree": 1, "disagree": 0}, "mean_difference": -1.04, "mean_absolute_difference_as_percent_of_the_mean_size": 129.0, "mean_absolute_difference_in_changes_between_members_as_percent_of_their_mean_size": 40.6}}}]}